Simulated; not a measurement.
{"formula": "Ac3Ga5SnO14", "space_group": "P321", "property": "effective masses", "method": {"name": "r²SCAN without spin–orbit coupling or phonons, as the bare bands' conductivity masses, averaged over each edge's carriers at 300 K", "program": "The DFT code and BoltzTraP2 26.3.1"}, "notes": ["A carrier's mass is the harmonic mean over directions.", "The distance to the next band is the least at one k-point, among the states within 0.1 eV of the edge.", "Spin–orbit coupling on its heavy atoms can change the masses markedly.", "Coordinates of k are in the reciprocal axes of the conventional cell.", "The remaining notes are on the crystal's structure and ground state.", "The gap in r²SCAN is typically 20 to 30% too narrow, by our tests."], "caution": "Some of these results are doubtful; see the notes after them.", "structure": {"cell": {"a": 8.441, "c": 5.209}, "sites": [["Ga", "2d", "1/3", "2/3", 0.0259], ["Ga", "3e", 0.244, 0, 0], ["Ac", "3f", 0.5716, 0, 0.5], ["Sn", "1b", 0, 0, 0.5], ["O", "2d", "1/3", "2/3", 0.6791], ["O", "6g", 0.0892, 0.8646, 0.7381], ["O", "6g", 0.1542, 0.4571, 0.1842]], "relaxed_in": "r²SCAN", "starting_structure": "a guess, made by putting other elements into another crystal's structure, and relaxing or resizing it with learned potentials"}, "values": {"electron_mass_mₑ": 0.35, "electron_masses_by_direction_mₑ": {"in the ab plane": 0.36, "along c": 0.35}, "electron_density_of_states_mass_mₑ": 0.35, "effective_density_of_conduction_states_at_300_K_per_cm3": 5.1e+18, "conduction_bottom_at": "Γ", "distance_to_the_next_conduction_band_eV": 1.88, "hole_mass_mₑ": 4.0, "hole_masses_by_direction_mₑ": {"in the ab plane": 3.2, "along c": 8.1}, "hole_density_of_states_mass_mₑ": 6.6, "effective_density_of_valence_states_at_300_K_per_cm3": 4.3e+20, "valence_top_at": "near k = (0, 0, 0.42)", "distance_to_the_next_valence_band_eV": 0.0}, "ground_state": {"method": "r²SCAN", "program": "dft", "energy_above_hull_meV_per_atom": 0, "magnetic_order": "none"}, "notes_on_the_results": {"on_the_method": {"known_error": "We have no test on bands as narrow as its holes', whose masses depend strongly on the functional, and whose real carriers often hop as small polarons, while in our tests the electrons' masses of 12 semiconductors were 8% off HSE06's."}}, "run_times": {"this_property": ["r²SCAN single point with band energies, 5 runs (23 atoms, 36 k-points): from 31 s (bands at 31 k-points) to 4.4 min (bands at 320 k-points) on 16 vCPUs, summing to 8.8 min.", "BoltzTraP2, band interpolation and Boltzmann transport (23 atoms, 9 bands, 201 irreducible k-points): 4 s on 4 vCPUs (AMD EPYC).", "Together these used 2.4 vCPU-hours."]}}